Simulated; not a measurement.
{"property": "local vibrational modes of a defect", "host": "wurtzite AlN", "formula": "AlN", "defect": "O on a site of N paired with Sc on a site of Al", "symbol": "O_N–Sc_Al", "charge": "-1", "space_group_of_the_host": "P6_3mc", "series": ["Local modes of O on a site of N paired with another defect, in wurtzite AlN", "Local modes of O_N–Sc_Al in wurtzite AlN, by charge", "Local modes of O_N–Sc_Al(-1) across hosts"], "method": "Every value is calculated by DFT, and not measured, in the plane-wave PAW program VASP 6.6.1, and is in the meta-GGA r²SCAN unless it's under another method's name. The cell has 72 sites, on the lattice of r²SCAN in our DFT code, with one mean-value k-point, a cutoff of 500 eV and the PAW files Al, N_GW_new, O_GW_new and Sc_sv_GW. Its charge has a uniform background, and its forces no correction for that. Each run began with a rough one in PBEsol, from neutral atoms, whose mismatch in charge can set off a BRMIX warning there. The form and spin that it starts from were the lowest at this charge in HSE06, in a search of many sites, shapes and spins in our DFT code, on an earlier build, in which this charge is stable for some Fermi levels. That leaves out states whose carrier spreads into the host's bands. Such a search misses a lower form in about 4% of cases. r²SCAN relaxed that start, and moved the light atom (O#1) by ±0.02 Å along three axes. The other force constants began as the perfect supercell's in r²SCAN, with guessed springs for new bonds. Those that a local mode needs were then calculated, by further moves along it, until at least 95% of it lay along calculated moves. That analysis is by our own code. To compare methods, the screened hybrid HSE06 and the GGAs PBEsol and RPBE were each set to relax the defect in that cell, and to move one light atom there along its stiffest axis. All keep that one lattice. Each method's own would change its values. There is no dispersion term, spin–orbit coupling, temperature or zero-point expansion of the lattice.", "lab_check": "For modes of heavier atoms, r²SCAN passed a check against 45 measured lines in semiconductors, with none in an oxide. It found no mode for one. Its harmonic values of the rest were 2.0% off on average and 9% at worst, and its changes between defects in one host were 8% off, with the right sign in 269 of the 270 that were over 3%. HSE06 was about 2% off, and PBEsol and RPBE 3 to 4% too low. Over both H and heavier atoms, 45 isotope shifts were 4.6% off. Most of the measured lines were read in abstracts, reviews and tables, and no mode in a gap of the host's bands was among them.", "known_error": "In 95 defects in oxides, nitrides and other crystals with wide gaps, a cell of about twice this size changed local modes by 0.5% on average and 2.6% at most, but for one that relaxed otherwise. A 2×2×2 k-mesh changed those of about 120 defects by 0.2% on average and 3% at most. Harder PAW files at 950 eV changed 115 defects' modes by 0.5% on average and 7% at most. Moving every atom changed three defects' by at most 0.2%. A mode near a band's edge can count as local in one cell and not in another, and one can be missed if it's weakly localised, above all in a gap, or if it lies mostly on a displaced neighbour. Under 1,000 cm⁻¹ HSE06's values, which come from its forces, are now and then rough. ", "definitions": "A local mode here lies outside the perfect crystal's phonon bands (over 1% above their top, or in a gap and 2.5% clear of them), and has at least 30% of its kinetic energy on the light atoms and their neighbours. The defect's other atoms may have modes of their own, which are given apart, and only where they were calculated and lie over 2% above the bands. The point group is that of the atoms within about 3 Å of the defect, to 0.05 Å. Modes that it makes degenerate are given as one, at their mean, since the cell's shape and its k-points can split them, and can lower the point group too. Wavenumbers are harmonic unless they're called anharmonic, and are for each element's commonest isotope. Whether a mode shows in infrared absorption or Raman scattering isn't calculated. A light atom's force constants and own wavenumbers are with every other atom held, along its three principal axes, and aren't lines of a spectrum. Its quartiles are those of the wavenumbers among which its kinetic energy along that axis is shared once all atoms move. Inside the host's bands these are rough, since they rest mostly on the perfect crystal's force constants, and are no sharp lines. A small v is a vacancy.", "structure_in_r²SCAN": {"shape": "One O lies between the sites, with 3 Al at 1.77 to 1.95 Å and 1 Sc at 2.06 Å. One Sc lies on a 4-fold site of Al, with 3 N at 2.05 to 2.20 Å and 1 O at 2.06 Å. A 4-fold site of N is empty, 1.05 Å from the O and 1.71 Å from the Sc. Those two atoms are 2.06 Å apart.", "point_group": "Cs", "atoms_Å": {"O#1": "0.000 0.000 0.000", "Al#2": "0.224 1.737 -0.286", "Al#3": "-1.387 -1.070 -0.297", "Al#4": "0.217 -0.124 1.933", "Sc#5": "1.706 -0.980 -0.621"}, "largest_force_left_eV/Å": 0.009}, "electrons_in_r²SCAN": {"net_spin_μB": 0, "least_gap_within_one_spin_at_the_k_point_eV": 1.64, "energies_of_other_net_spins_above_it_unrelaxed_eV": {"2 μB": 0.87}}, "top_of_the_host's_phonon_bands_in_r²SCAN": "898 cm⁻¹, from the force constants of a perfect cell of 160 sites. Those lack the long-range field of the longest longitudinal optical waves, which may lie higher, or in a gap. Without that field a gap among the optical bands can also close, and a mode in it then isn't listed.", "local_modes": "In r²SCAN none was found about O#1, whose motion is shared among the host's own modes, or only weakly localised.", "light_atoms_in_r²SCAN": [{"atom": "O#1", "neighbours_Å": {"Al#2": 1.775, "Al#3": 1.777, "Al#4": 1.949, "Sc#5": 2.063}, "principal_axes": [{"axis": "-0.49 -0.87 -0.01", "force_constant_eV/Å²": 30.5, "own_wavenumber_cm⁻¹": 720, "quartiles_cm⁻¹": [560, 800, 870]}, {"axis": "-0.75 0.42 0.52", "force_constant_eV/Å²": 18.0, "own_wavenumber_cm⁻¹": 553, "quartiles_cm⁻¹": [490, 540, 570]}, {"axis": "0.44 -0.26 0.86", "force_constant_eV/Å²": 12.5, "own_wavenumber_cm⁻¹": 461, "quartiles_cm⁻¹": [360, 400, 520]}]}], "own_wavenumber_of_O#1_along_its_stiffest_axis": {"by_method_cm⁻¹": {"r²SCAN": 720, "HSE06": 711, "PBEsol": 697, "RPBE": 706}, "methods'_range_as_%_of_their_mean": 3.2}, "bonds_by_method_Å": {"mean from O#1 to Al#2 and Al#3": {"r²SCAN": 1.776, "HSE06": 1.779, "PBEsol": 1.784, "RPBE": 1.782}}, "host_crystal": {"primitive_cell_Å": ["3.1071 0.0000 0.0000", "-1.5536 2.6908 0.0000", "0.0000 0.0000 4.9789"], "supercell_matrices": {"72 sites": [[-3, -1, -1], [3, 1, -1], [0, -3, 1]]}}, "run_times": ["r²SCAN relaxation, force constants and local modes, in VASP, in the small cell (72 atoms): 1,178 s on 16 vCPUs (AMD EPYC).", "HSE06 relaxation and displacements, in VASP, in the small cell (72 atoms): 630 s on 16 vCPUs (Intel Xeon).", "PBEsol relaxation and displacements, in VASP, in the small cell (72 atoms): 152 s on 16 vCPUs (AMD EPYC).", "RPBE relaxation and displacements, in VASP, in the small cell (72 atoms): 155 s on 16 vCPUs (Intel Xeon).", "r²SCAN single point at another spin, in VASP, in the small cell (72 atoms): 71 s on 16 vCPUs (AMD EPYC)."]}